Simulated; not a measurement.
{"series": "Diffusion of W along interfaces of Co (hcp)", "what_changes": "the liner or cap", "about": "These values are gathered from the members' own records, and the series may have further members that aren't given here. A pair of members is compared in the methods that have both. The methods disagree on it if two put it in opposite orders, each by more than any stated margin, and it's otherwise too close to tell if one is within that margin. Signs are counted likewise. A percentage is null where the mean size is within the margin. Agreement between methods doesn't show that they're right.", "quantities": [{"quantity": "activation energy in the easiest direction, in eV", "methods_and_checks": ["Each activation energy counts from the lowest state in its own cell, so an interface that binds the mover can have a higher one than the crystal and still carry more. H, B, C, N and O were made to travel only as interstitials. Guests weren't tried inside the liner or cap. This sort missed its lab check, of activation energies along wires' interfaces. Differences between liners or caps were off by 0.39 eV, or 128% of their measured size. Real liners and caps are often amorphous, and ours are crystals."], "members": [{"member": "coincidence interface of hcp Co(0001) with N-terminated TiN(111)"}, {"member": "coincidence interface of hcp Co(0001) with Ru(0001)"}, {"member": "coincidence interface of hcp Co(0001) with Ta-terminated WC-type TaN(0001)"}, {"member": "coincidence interface of hcp Co(0001) with Ti-terminated TiN(111)"}]}, {"quantity": "segregation energy of the lowest state, in eV (negative where it's bound)", "methods_and_checks": ["Each activation energy counts from the lowest state in its own cell, so an interface that binds the mover can have a higher one than the crystal and still carry more. H, B, C, N and O were made to travel only as interstitials. Guests weren't tried inside the liner or cap. This sort missed its lab check, of activation energies along wires' interfaces. Differences between liners or caps were off by 0.39 eV, or 128% of their measured size. Real liners and caps are often amorphous, and ours are crystals."], "members": [{"member": "coincidence interface of hcp Co(0001) with N-terminated TiN(111)"}, {"member": "coincidence interface of hcp Co(0001) with Ru(0001)"}, {"member": "coincidence interface of hcp Co(0001) with Ta-terminated WC-type TaN(0001)"}, {"member": "coincidence interface of hcp Co(0001) with Ti-terminated TiN(111)"}]}, {"quantity": "activation energy in the easiest direction less the perfect crystal's, in eV", "methods_and_checks": ["Each activation energy counts from the lowest state in its own cell, so an interface that binds the mover can have a higher one than the crystal and still carry more. H, B, C, N and O were made to travel only as interstitials. Guests weren't tried inside the liner or cap. This sort missed its lab check, of activation energies along wires' interfaces. Differences between liners or caps were off by 0.39 eV, or 128% of their measured size. Real liners and caps are often amorphous, and ours are crystals."], "members": [{"member": "coincidence interface of hcp Co(0001) with N-terminated TiN(111)"}, {"member": "coincidence interface of hcp Co(0001) with Ru(0001)"}, {"member": "coincidence interface of hcp Co(0001) with Ta-terminated WC-type TaN(0001)"}, {"member": "coincidence interface of hcp Co(0001) with Ti-terminated TiN(111)"}]}, {"quantity": "activation energy of that mover's dilute flux in the easiest direction less the perfect crystal's, in eV (with the segregation energy counted)", "methods_and_checks": ["Each activation energy counts from the lowest state in its own cell, so an interface that binds the mover can have a higher one than the crystal and still carry more. H, B, C, N and O were made to travel only as interstitials. Guests weren't tried inside the liner or cap. This sort missed its lab check, of activation energies along wires' interfaces. Differences between liners or caps were off by 0.39 eV, or 128% of their measured size. Real liners and caps are often amorphous, and ours are crystals."], "members": [{"member": "coincidence interface of hcp Co(0001) with N-terminated TiN(111)"}, {"member": "coincidence interface of hcp Co(0001) with Ru(0001)"}, {"member": "coincidence interface of hcp Co(0001) with Ta-terminated WC-type TaN(0001)"}, {"member": "coincidence interface of hcp Co(0001) with Ti-terminated TiN(111)"}]}]}